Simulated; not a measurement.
{"series": "incorporation of an adatom, as the strain changes (dopant: C; crystal: Si; face: (001)-2×1; cover: none)", "what_changes": "the strain", "about": "These values are gathered from the members' own records, and the series may have further members that aren't given here. A pair of members is compared in the methods that have both. The methods disagree on it if two put it in opposite orders, each by more than any stated margin, and it's otherwise too close to tell if one is within that margin. Signs are counted likewise. A percentage is null where the mean size is within the margin. Agreement between methods doesn't show that they're right.", "quantities": [{"quantity": "the incorporation energy, in eV", "methods_and_checks": ["Plane-wave PAW DFT on slabs in the DFT code, with no zero-point terms. A learned potential proposed the structures, r²SCAN+rVV10 converged them, and any other method is a single point on those. This sort of energy hasn't been checked against measurements. RPBE has no dispersion term, so can put a state that dispersion binds, as it does a large adsorbed molecule, far too high. The methods' agreement is therefore also counted without it."], "members": [{"member": "strained by −3.0% in its plane", "r²SCAN+rVV10": -0.74, "HSE06-D3(BJ)": -0.75, "rev-vdW-DF2": -0.68, "RPBE": -0.65}, {"member": "strained by −1.5% in its plane", "r²SCAN+rVV10": -0.71, "HSE06-D3(BJ)": -0.71, "rev-vdW-DF2": -0.67, "RPBE": -0.65}, {"member": "none", "r²SCAN+rVV10": -0.66, "HSE06-D3(BJ)": -0.66, "rev-vdW-DF2": -0.64, "RPBE": -0.63}, {"member": "strained by +1.5% in its plane", "note": "Its own record lists a doubt. In one of its states a bare dimer is flat, and the methods disagree on what that costs.", "HSE06-D3(BJ)": -0.74, "rev-vdW-DF2": -0.57, "RPBE": -0.57}, {"member": "strained by +3.0% in its plane", "r²SCAN+rVV10": -0.58, "HSE06-D3(BJ)": -0.56, "rev-vdW-DF2": -0.57, "RPBE": -0.57}]}]}